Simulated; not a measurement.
{"material": "Pm-3m YPd₃(100) on Fm-3m NiO(100)", "family": "metals on semiconductors and insulators", "design": {"substrate": "NiO", "film": "YPd3", "fit": 1}, "method": "One abrupt interface between two stoichiometric slabs in vacuum, at 0 K, with the film strained to the substrate. Indices are on the axes of each space group's standard setting. Each crystal was relaxed beforehand in r²SCAN+rVV10 in VASP. The learned potential PET-MAD ranked its faces and endings, and with D3 chose the arrangement, and but for magnetic metals and some other magnets set the film's thinning and inner displacements and each slab's far face, which DFT holds as they are. r²SCAN+rVV10 in our DFT code (PAW, 480 eV, dipole correction) relaxed up to 6 Å on each side of the interface, and the same atoms of each slab alone, for up to three pairs of endings. The values are those of the pair with the highest work of separation less the cost of its two cuts, which is the potential's less what the bare slabs gain in DFT. Band edges are those of the unstrained bulk crystals in HSE06, plus any spin–orbit shift from r²SCAN in VASP, lined up by the atoms' potentials in each slab's middle, and followed to the interface along any field there.", "check_against_measurements": {"summary": "The barriers were compared with published measurements on 249 pairs, whatever face was measured and with a pair's two barriers related by its measured gap, and were 0.45 eV off for electrons and 0.53 for holes (root mean square), with the largest misses on wide gaps. Their differences between two substrates under one metal beat predicting none, though for electrons only narrowly without the gaps of over 5 eV, but those between two metals on one substrate didn't: they were 0.44 eV off against 0.38, though 70% of those measured at 0.2 eV or more had the right sign. The works were compared with those of 62 pairs, mostly from liquid drops on ceramics or glass and then raised by 28% (the median by which the solid metals' calculated surface energies exceed their liquids' measured surface tensions), and were 0.76 J/m² too high on average, most of all on nitrides, SiC and diamond, and their differences were worse than predicting none (1.04 against 0.54 J/m²). The dipole is unchecked. Where two metals' barriers were calculated to differ by 0.65 eV or more, the measured difference was typically a third of that, so a ranking of metals is the calculation's, and may not hold in real contacts. The 25 electron barriers that were calculated at 0.6 eV or less, with 1.5 eV or more for holes, were 0.5 eV too low on average. About a fifth of the library was added after this comparison: most of its magnets, ordered alloys and semimetals, every crystal of over 24 atoms, and those with Pr, Nd or a noble gas. Eleven electron barriers with those metals, seven of them Cr's, were then 0.77 eV off, or 0.43 without Cr on BN, which was 2.2 eV too low. Three more were stopped unfinished.", "properties": {"electron barrier": {"bar": "missed, with an error in a change of substrate of 0.63 eV, against a bar of 0.40 and 1.31 for predicting no change", "least_change_taken_as_resolved": "0.65 eV"}, "hole barrier": {"bar": "missed, with an error in a change of substrate of 0.80 eV, against a bar of 0.40 and 1.71 for predicting no change", "least_change_taken_as_resolved": "0.8 eV"}}, "failed": {"a barrier's change between two metals on one substrate": "an error of 0.44 eV, against a bar of 0.40 and 0.38 for predicting no change", "work of separation": "an error in a change of 1.04 J/m², against a bar of 0.45 and 0.54 for predicting no change"}}, "known_limit": "Against measurements of liquid metals on crystals with a gap, this method's works of separation did worse than predicting no change. They are those of ideal, clean faces, and can be many times the measured ones, above all on diamond, SiC and nitrides. Our DFT code often warns that a k-mesh, which is shifted off Γ, lacks the crystal's symmetry. For 107 bulk crystals with that warning, the HSE06 gaps were within 0.1 eV of VASP's. Its effect on the slabs is untested.", "warnings": ["HSE06 can miss a magnet's gap by over 1 eV. It makes those of iron(III)'s and chromium(III)'s oxides too wide, and those of manganese(II)'s compounds too narrow.", "Nothing tests how far the two crystals would react in time, or whether this interface could be grown. Other faces, endings or oxygen contents can give very different values."], "substrate": {"formula": "NiO", "space_group": "Fm-3m", "lattice_lengths_A": [4.149, 4.149, 4.149], "face": "(100)", "cells_in_the_ending": 1, "outer_planes_before_relaxing": "Ni₂O₂, Ni₂O₂ at 2.1 Å", "on_the_relaxed_bare_face": "each element's outermost atom lies at a depth of 0.0 Å for O and 0.0 Å for Ni", "space_group_note": "The group is that without the spins. The cell was relaxed in a magnetic order of lower symmetry.", "hse06_gap_eV": 4.63, "r2scan_rvv10_gap_without_spin_orbit_coupling_eV": 2.4, "spin_orbit_coupling_included": false, "bare_ionisation_energy_eV": 6.06, "bare_electron_affinity_eV": 1.43}, "film": {"formula": "YPd3", "space_group": "Pm-3m", "lattice_lengths_A": [4.083, 4.083, 4.083], "face": "(100)", "cells_in_the_ending": 1, "outer_planes_before_relaxing": "YPd, Pd₂ at 2.0 Å", "on_the_relaxed_bare_face": "each element's outermost atom lies at a depth of 0.0 Å for Y and 0.2 Å for Pd", "note": "The lattice lengths are the unstrained crystal's, and the bare levels the strained film's.", "bare_work_function_eV": 3.62}, "fit": "2 cells of YPd₃(100) on 2 of NiO(100), with [01-1] along [01-1], in 34.4 Å² and 96 atoms; the film is strained by +1.7% and +1.5% in the plane and −1.7% along its normal", "values": {"electron_barrier_eV": 2.31, "hole_barrier_eV": 2.31, "work_of_separation_J_per_m2": 2.26, "shortest_distance_across_A": 2.26, "interface_dipole_eV": -0.13}, "standard_errors": {}, "definitions": {"electron_barrier_eV": "The substrate's conduction edge less the Fermi level.", "hole_barrier_eV": "The Fermi level less the substrate's valence edge.", "work_of_separation_J_per_m2": "The energy to part the interface into two relaxed slabs, with the film still strained.", "shortest_distance_across_A": "The shortest distance between an atom of the substrate and one of the film.", "interface_dipole_eV": "How far joining raises the film's levels against the substrate's, from where a common vacuum level puts them."}, "search": ["the learned potential PET-MAD, with D3's dispersion, relaxed 32 placings of 2 pairs of endings, and has a work of separation of 1.35 J/m² for this one", "NiO ends, before relaxing and in one cell of its face, in Ni₂O₂, Ni₂O₂ at 2.1 Å", "YPd₃ ends, before relaxing and in one cell of its face, in YPd, Pd₂ at 2.0 Å", "the potential has no spin, and was given Mg in place of Ni"], "other_endings": ["in the same DFT with YPd₃ ending in Pd₂, YPd at 2.0 Å, which ranks 0.49 J/m² behind: electron barrier 2.62 eV, hole barrier 2.00 eV, dipole +0.76 eV and work of separation 1.76 J/m², with a bare work function of 4.81 eV for YPd₃ and Pd–O nearest across (its joined cell's furthest atom, of Ni, moved 0.10 Å)"], "bonding": "shortest distance across 2.26 Å (Y–O, the film's atom first); contacts within 1.17 times their covalent radii and 0.7 Å of both atoms' shortest: Y–O 5.8 per nm² at 2.26 Å, Pd–O 5.8 per nm² at 2.35 Å, Pd–Ni 23.2 per nm² at 3.04–3.05 Å", "magnetism": ["bulk NiO is antiferromagnetic, with 1.6 µB on Ni, which came lowest from 3 collinear starts in VASP's r²SCAN before it was relaxed, by 170 meV for each magnetic atom; longer and non-collinear orders weren't tried, and the real crystal's may differ", "in our DFT code's spheres, which differ from VASP's, its magnetic atoms nearest the interface have 1.4 µB on Ni, against 1.6 µB on Ni at the bare face; inside the slab they have 1.6 µB on Ni", "NiO's cells are counted as magnetic ones, and its slab's moments needn't cancel", "with spins started as in the bulk, the joined cell has 0.0 µB, and its parts 0.0"], "moments_of_the_structures_atoms_bohr_magnetons": [1.56, 0.06, -1.56, -0.06, 1.58, -0.03, -1.58, 0.03, 1.56, -0.0, -1.56, 0.0, 1.57, -0.0, -1.57, 0.0, 1.57, 0.0, -1.57, 0.0, 1.57, -0.0, -1.57, 0.0, 1.57, -0.0, -1.57, -0.01, 1.56, 0.0, -1.58, -0.0, 1.37, -0.04, -1.37, 0.03, 1.56, 0.06, -1.56, -0.06, 1.58, -0.03, -1.58, 0.03, 1.56, -0.0, -1.56, 0.0, 1.57, -0.0, -1.57, 0.0, 1.57, -0.0, -1.57, -0.0, 1.57, -0.0, -1.57, 0.0, 1.57, 0.01, -1.57, 0.0, 1.58, 0.0, -1.56, -0.0, 1.37, -0.03, -1.37, 0.04, -0.0, 0.0, -0.0, 0.0, 0.0, -0.0, 0.0, 0.0, 0.01, -0.01, -0.0, 0.02, 0.0, -0.0, 0.0, -0.0, -0.0, 0.0, -0.0, -0.0, -0.01, 0.01, 0.0, -0.02], "structure": {"cell_A": [[0.0, 5.862, 0.0], [-5.873, 0.0, 0.0], [0.0, 0.0, 43.2]], "symbols": "Ni O Ni O Ni O Ni O Ni O Ni O Ni O Ni O Ni O Ni O Ni O Ni O Ni O Ni O Ni O Ni O Ni O Ni O Ni O Ni O Ni O Ni O Ni O Ni O Ni O Ni O Ni O Ni O Ni O Ni O Ni O Ni O Ni O Ni O Ni O Ni O Pd Pd Y Pd Pd Pd Y Pd Pd Pd Y Pd Pd Pd Y Pd Pd Pd Y Pd Pd Pd Y Pd", "substrate_atoms": 72, "positions_from_the_learned_potential_A": [[-2.94, 5.84, 6.96], [-1.47, 1.44, 6.95], [-2.94, 2.91, 6.97], [-1.47, 4.37, 6.95], [-1.47, 1.44, 9.06], [-2.94, 2.91, 9.08], [-1.47, 4.37, 9.06], [-2.94, 5.84, 9.08], [-2.94, 2.91, 11.17], [-1.47, 4.37, 11.18], [-2.94, 5.84, 11.16], [-1.47, 1.44, 11.18], [-1.47, 4.37, 13.27], [-2.94, 5.84, 13.27], [-1.47, 1.44, 13.27], [-2.94, 2.91, 13.27], [-2.94, 5.84, 15.35], [-1.47, 1.45, 15.35], [-2.94, 2.91, 15.35], [-1.47, 4.38, 15.35], [-1.47, 1.45, 17.42], [-2.94, 2.92, 17.42], [-1.47, 4.38, 17.42], [-2.94, 5.85, 17.42], [-2.94, 2.92, 19.53], [-1.47, 4.38, 19.52], [-2.94, 5.85, 19.53], [-1.47, 1.45, 19.52], [-1.47, 4.38, 21.62], [-2.93, 5.85, 21.63], [-1.47, 1.45, 21.63], [-2.93, 2.92, 21.63], [-2.93, 5.85, 23.8], [-1.46, 1.45, 23.92], [-2.93, 2.91, 23.8], [-1.46, 4.38, 23.62], [-0.0, 5.84, 6.96], [-4.41, 1.44, 6.95], [-0.0, 2.91, 6.97], [-4.41, 4.37, 6.95], [-4.41, 1.44, 9.06], [-0.0, 2.91, 9.08], [-4.41, 4.37, 9.06], [-0.0, 5.84, 9.08], [-0.0, 2.91, 11.17], [-4.41, 4.37, 11.18], [-0.0, 5.84, 11.16], [-4.41, 1.44, 11.18], [-4.4, 4.37, 13.27], [-5.87, 5.84, 13.27], [-4.4, 1.44, 13.27], [-5.87, 2.91, 13.27], [-5.87, 5.84, 15.35], [-4.4, 1.45, 15.35], [-5.87, 2.91, 15.35], [-4.4, 4.38, 15.35], [-4.4, 1.45, 17.42], [-5.87, 2.92, 17.42], [-4.4, 4.38, 17.42], [-5.87, 5.85, 17.42], [-5.87, 2.92, 19.53], [-4.4, 4.38, 19.52], [-5.87, 5.85, 19.53], [-4.4, 1.45, 19.52], [-4.4, 4.38, 21.63], [-5.87, 5.85, 21.63], [-4.4, 1.45, 21.62], [-5.87, 2.91, 21.63], [-5.87, 5.85, 23.8], [-4.4, 1.45, 23.62], [-5.87, 2.92, 23.8], [-4.4, 4.38, 23.92], [-5.87, 2.91, 36.25], [-5.86, 5.84, 36.25], [-1.46, 1.45, 34.35], [-4.4, 1.45, 34.31], [-5.87, 2.91, 32.32], [-5.87, 5.84, 32.32], [-1.46, 1.45, 30.36], [-4.4, 1.45, 30.33], [-5.87, 2.91, 28.32], [-5.86, 5.84, 28.32], [-1.47, 1.44, 26.37], [-4.4, 1.45, 26.4], [-2.93, 5.84, 36.25], [-2.93, 2.91, 36.25], [-4.4, 4.38, 34.35], [-1.46, 4.38, 34.31], [-2.93, 5.84, 32.32], [-2.93, 2.91, 32.32], [-4.4, 4.37, 30.36], [-1.46, 4.38, 30.33], [-2.93, 5.84, 28.32], [-2.93, 2.91, 28.32], [-4.4, 4.38, 26.37], [-1.46, 4.38, 26.4]], "relaxed_positions_A": [[-2.94, 5.84, 6.96], [-1.47, 1.44, 6.95], [-2.94, 2.91, 6.97], [-1.47, 4.37, 6.95], [-1.47, 1.44, 9.06], [-2.94, 2.91, 9.08], [-1.47, 4.37, 9.06], [-2.94, 5.84, 9.08], [-2.94, 2.91, 11.17], [-1.47, 4.37, 11.18], [-2.94, 5.84, 11.16], [-1.47, 1.44, 11.18], [-1.47, 4.37, 13.27], [-2.94, 5.84, 13.27], [-1.47, 1.44, 13.27], [-2.94, 2.91, 13.27], [-2.94, 5.84, 15.35], [-1.47, 1.45, 15.35], [-2.94, 2.91, 15.35], [-1.47, 4.38, 15.35], [-1.47, 1.45, 17.42], [-2.94, 2.92, 17.42], [-1.47, 4.38, 17.42], [-2.94, 5.85, 17.42], [-2.94, 2.92, 19.52], [-1.47, 4.38, 19.51], [-2.94, 5.85, 19.52], [-1.47, 1.45, 19.52], [-1.47, 4.39, 21.59], [-2.93, 5.85, 21.6], [-1.47, 1.46, 21.61], [-2.93, 2.92, 21.6], [-2.93, 5.85, 23.75], [-1.47, 1.46, 23.75], [-2.93, 2.92, 23.75], [-1.47, 4.39, 23.63], [-0.0, 5.84, 6.96], [-4.41, 1.44, 6.95], [-0.0, 2.91, 6.97], [-4.41, 4.37, 6.95], [-4.41, 1.44, 9.06], [-0.0, 2.91, 9.08], [-4.41, 4.37, 9.06], [-0.0, 5.84, 9.08], [-0.0, 2.91, 11.17], [-4.41, 4.37, 11.18], [-0.0, 5.84, 11.16], [-4.41, 1.44, 11.18], [-4.4, 4.37, 13.27], [-5.87, 5.84, 13.27], [-4.4, 1.44, 13.27], [-5.87, 2.91, 13.27], [-5.87, 5.84, 15.35], [-4.4, 1.45, 15.35], [-5.87, 2.91, 15.35], [-4.4, 4.38, 15.35], [-4.4, 1.45, 17.42], [-5.87, 2.92, 17.42], [-4.4, 4.38, 17.42], [-5.87, 5.85, 17.42], [-5.87, 2.92, 19.52], [-4.4, 4.38, 19.52], [-5.87, 5.85, 19.52], [-4.4, 1.45, 19.51], [-4.4, 4.39, 21.61], [-5.87, 5.85, 21.6], [-4.4, 1.46, 21.59], [-5.87, 2.92, 21.6], [-5.87, 5.85, 23.75], [-4.4, 1.46, 23.63], [-5.87, 2.92, 23.75], [-4.4, 4.39, 23.75], [-5.87, 2.92, 35.9], [-5.87, 5.85, 35.9], [-1.46, 1.45, 34.01], [-4.4, 1.45, 33.97], [-5.87, 2.91, 31.97], [-5.87, 5.85, 31.97], [-1.46, 1.45, 30.01], [-4.4, 1.45, 29.99], [-5.87, 2.91, 27.98], [-5.87, 5.85, 27.98], [-1.46, 1.45, 26.02], [-4.4, 1.45, 25.97], [-2.93, 5.85, 35.9], [-2.93, 2.92, 35.9], [-4.4, 4.38, 34.01], [-1.46, 4.38, 33.97], [-2.93, 5.85, 31.97], [-2.93, 2.91, 31.97], [-4.4, 4.38, 30.01], [-1.46, 4.38, 29.99], [-2.93, 5.85, 27.98], [-2.93, 2.91, 27.98], [-4.4, 4.38, 26.02], [-1.46, 4.38, 25.97]], "largest_force_eV_per_A": 0.041}, "run_times": ["structure search with the learned potential PET-MAD and D3 (96 atoms): 168 s on 16 vCPUs (AMD EPYC).", "r²SCAN+rVV10 potentials and edges of a bulk crystal in our DFT code (4 atoms): 7 s on 16 vCPUs (AMD EPYC).", "HSE06 band edges of a bulk crystal in our DFT code (4 atoms): 9 s on 16 vCPUs (AMD EPYC).", "r²SCAN+rVV10 relaxation of a slab in our DFT code, 6 runs (24 to 96 atoms): 41 to 3,778 s each on 16 vCPUs (AMD EPYC, Intel Xeon).", "r²SCAN+rVV10 single point of a slab in our DFT code, 2 runs (96 atoms): 272 to 594 s each on 60 vCPUs (AMD EPYC, Intel Xeon).", "r²SCAN+rVV10 single point of a slab in our DFT code, 3 runs (24 to 72 atoms): 15 to 235 s each on 16 vCPUs (AMD EPYC)."]}